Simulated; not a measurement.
{"material": "P-4m2 Si₃Ge(112) [diamond structure (110)] on Ia-3 Gd₂O₃(110)", "family": "junctions of semiconductors and insulators", "design": {"substrate": "Gd2O3", "film": "Si3Ge", "fit": 1}, "method": "One abrupt interface between two stoichiometric slabs in vacuum, at 0 K, with the film strained to the substrate. Indices are on the axes of each space group's standard setting. Each crystal was relaxed beforehand in r²SCAN+rVV10 in VASP. The learned potential PET-MAD ranked its faces and endings, and with D3 chose the arrangement, and but for magnetic metals and some other magnets set the film's thinning and inner displacements and each slab's far face, which DFT holds as they are. r²SCAN+rVV10 in our DFT code (PAW, 480 eV, dipole correction) relaxed up to 6 Å on each side of the interface, and the same atoms of each slab alone, for up to three pairs of endings. The values are those of the pair with the highest work of separation less the cost of its two cuts, which is the potential's less what the bare slabs gain in DFT. Band edges are those of the unstrained bulk crystals in HSE06, plus any spin–orbit shift from r²SCAN in VASP, lined up by the atoms' potentials in each slab's middle, and followed to the interface along any field there.", "check_against_measurements": {"summary": "The valence offsets were compared with published measurements on 103 pairs, whatever face was measured, and the conduction offsets on 40, many of them derived from measured gaps. They were 0.91 and 0.93 eV off (root mean square). Half of the valence offsets were within 0.38 eV, but 19 missed by over 1 eV, and the worst by 3.9 eV. Sorted afterwards, those with a face that is said to be made neutral by a partly filled plane, or with a warning of a field, did no better than predicting no change, and those with a gap of over 6 eV were about 1.2 eV off. The work and the dipole are unchecked. About a fifth of the library was added after this comparison: most of its magnets, ordered alloys and semimetals, every crystal of over 24 atoms, and those with Pr, Nd or a noble gas.", "properties": {"valence offset": {"bar": "missed, with a mean error in a change of 0.92 eV, against a bar of 0.35 and 1.76 for predicting no change", "least_change_taken_as_resolved": "0.95 eV"}, "conduction offset": {"bar": "missed, with a mean error in a change of 0.70 eV, against a bar of 0.35 and 1.42 for predicting no change", "least_change_taken_as_resolved": "0.95 eV"}}}, "known_limit": "Where our DFT code holds a lanthanide's 4f shell in the core, it uses pslibrary's PAW files with an added f projector. That projector was set by agreement with VASP, so a repeat in VASP isn't wholly independent.", "warnings": ["The 4f electrons of Gd are held in the core, as for a trivalent atom, by pslibrary's PAW files with an added f projector that was set by agreement with VASP.", "Only those faces of Gd₂O₃ that have small cells were tried, so it may have one of lower energy.", "Si₃Ge is a small ordered cell, which stands for a crystal whose mixed atoms are usually disordered. Its gap and band edges may differ from a random one's by a few tenths of an eV.", "Nothing tests how far the two crystals would react in time, or whether this interface could be grown. Other faces, endings or oxygen contents can give very different values."], "caution": "Some of these results are doubtful; see the notes after them.", "substrate": {"formula": "Gd2O3", "space_group": "Ia-3", "lattice_lengths_A": [10.717, 10.717, 10.717], "face": "(110)", "cells_in_the_ending": 1, "outer_planes_before_relaxing": "Gd₃O₃, GdO₃ at 0.4 Å, GdO₃ at 1.9 Å, Gd₃O₂ at 2.2 Å", "on_the_relaxed_bare_face": "each element's outermost atom lies at a depth of 0.0 Å for O and 0.0 Å for Gd", "hse06_gap_eV": 5.39, "r2scan_rvv10_gap_without_spin_orbit_coupling_eV": 4.34, "spin_orbit_coupling_included": true, "bare_ionisation_energy_eV": 5.69, "bare_electron_affinity_eV": 0.29}, "film": {"formula": "Si3Ge", "space_group": "P-4m2", "lattice_lengths_A": [3.868, 3.868, 5.496], "face": "(112)", "cells_in_the_ending": 1, "outer_planes_before_relaxing": "Si₃Ge, Si₃Ge at 2.0 Å", "on_the_relaxed_bare_face": "each element's outermost atom lies at a depth of 0.0 Å for Ge and 0.2 Å for Si", "note": "The lattice lengths are the unstrained crystal's, and the bare levels the strained film's.", "hse06_gap_eV": 0.82, "r2scan_rvv10_gap_without_spin_orbit_coupling_eV": 0.47, "spin_orbit_coupling_included": true, "bare_ionisation_energy_eV": 5.21, "bare_electron_affinity_eV": 4.38}, "fit": "2 cells of Si₃Ge(112) on 1 of Gd₂O₃(110), with [02-1] along [1-1-1], in 81.2 Å² and 204 atoms; the film is strained by −2.1% and −2.3% in the plane and +1.4% along its normal", "values": {"valence_offset_eV": 3.91, "conduction_offset_eV": -0.66, "work_of_separation_J_per_m2": 1.97, "shortest_distance_across_A": 1.71, "interface_dipole_eV": 3.43, "alignment": "straddling (type I), with the lower conduction edge in Si₃Ge and the higher valence edge in Si₃Ge"}, "standard_errors": {"work_of_separation_J_per_m2": 0.01, "valence_offset_eV": 0.28, "conduction_offset_eV": 0.28, "interface_dipole_eV": 0.38, "shortest_distance_across_A": 0.02}, "definitions": {"valence_offset_eV": "The film's valence edge less the substrate's.", "conduction_offset_eV": "The film's conduction edge less the substrate's.", "work_of_separation_J_per_m2": "The energy to part the interface into two relaxed slabs, with the film still strained.", "shortest_distance_across_A": "The shortest distance between an atom of the substrate and one of the film.", "interface_dipole_eV": "How far joining raises the film's levels against the substrate's, from where a common vacuum level puts them.", "standard_errors": "Rough allowances for tied endings, a field in a slab, charge in r²SCAN's bands or a semimetal's gap on the k-mesh. They aren't statistical, and leave out the method's own error."}, "search": ["the learned potential PET-MAD, with D3's dispersion, relaxed 64 placings of 2 pairs of endings, and has a work of separation of 2.01 J/m² for this one", "Gd₂O₃ ends, before relaxing and in one cell of its face, in Gd₃O₃, GdO₃ at 0.4 Å, GdO₃ at 1.9 Å, Gd₃O₂ at 2.2 Å", "Si₃Ge ends, before relaxing and in one cell of its face, in Si₃Ge, Si₃Ge at 2.0 Å", "Si₃Ge's indices are on its ordered cell's axes, and its (112) is the (110) face of its parent diamond structure", "the far face of Si₃Ge, away from the interface, is capped with hydrogen, which the count of atoms includes", "the potential has no spin, and was given Y in place of Gd"], "other_endings": ["in the same DFT with Gd₂O₃ ending in GdO₃, Gd₃O₂ at 0.4 Å, O at 0.6 Å, Gd₃O₃ at 2.1 Å, which ranks 0.01 J/m² behind: valence offset +3.35 eV, conduction offset −1.22 eV, dipole +2.66 eV and work of separation 1.96 J/m², with a bare ionisation energy of 5.90 eV for Gd₂O₃ and Si–O nearest across (its joined cell's furthest atom, of O, moved 0.52 Å; less sure, for next to no gap in the joined cell and states deep in a bare slab's gap)", "another pair of endings ties with the first, in this ranking or in the potential's alone, so its values could have come first"], "bonding": "shortest distance across 1.71 Å (Si–O, the film's atom first); contacts within 1.17 times their covalent radii and 0.7 Å of both atoms' shortest: Si–O 4.9 per nm² at 1.71–1.78 Å, Si–Gd 2.5 per nm² at 2.85–2.90 Å, Ge–Gd 3.7 per nm² at 2.90–3.50 Å", "structure": {"cell_A": [[9.281, 0.0, 0.0], [-3.094, 8.75, 0.0], [0.0, 0.0, 56.0]], "symbols": "O Gd O O Gd Gd O O Gd O Gd O O O Gd Gd O O O Gd O Gd O O Gd Gd O O Gd O Gd O O O Gd Gd O O O Gd O Gd O O Gd Gd O O Gd O Gd O O O Gd Gd O O O Gd O Gd O O Gd Gd O O Gd O Gd O O O Gd Gd O O O Gd O Gd O O Gd Gd O O Gd O Gd O O O Gd Gd O O O Gd Si Ge Si Si Si Ge Si Si Si Ge Si Si Si Ge Si Si Si Ge Si Si Si Ge Si Si Si Ge Si Si Si Ge Si Si Si Ge Si Si Si Ge Si Si Si Ge Si Si Si Ge Si Si H H H H Si Ge Si Si Si Ge Si Si Si Ge Si Si Si Ge Si Si Si Ge Si Si Si Ge Si Si Si Ge Si Si Si Ge Si Si Si Ge Si Si Si Ge Si Si Si Ge Si Si Si Ge Si Si H H H H", "substrate_atoms": 100, "positions_from_the_learned_potential_A": [[0.88, 4.3, 7.1], [4.34, 0.21, 7.3], [3.85, 2.33, 7.17], [6.72, 5.98, 7.33], [1.56, 2.26, 7.48], [4.66, 6.6, 7.49], [2.48, 7.08, 7.38], [-0.64, 2.02, 7.67], [-1.24, 4.23, 7.64], [2.29, 0.02, 7.7], [1.75, 5.41, 8.79], [5.31, 7.93, 9.01], [5.32, 0.85, 9.08], [4.09, 5.29, 9.07], [4.47, 3.04, 9.18], [-1.75, 7.35, 9.08], [6.68, 3.42, 9.31], [2.13, 3.16, 9.38], [-0.47, 5.47, 9.32], [7.56, 1.28, 9.41], [-0.74, 8.64, 10.72], [4.43, 6.73, 10.84], [2.1, 6.54, 10.8], [-0.47, 2.34, 10.98], [-1.54, 4.38, 11.06], [4.63, 0.0, 11.07], [6.66, 6.42, 11.12], [4.1, 2.22, 11.29], [1.75, 2.04, 11.28], [6.93, 0.08, 11.38], [-1.35, 7.52, 12.66], [6.68, 3.27, 12.73], [4.1, 5.64, 12.74], [-0.49, 5.32, 12.82], [1.74, 5.74, 12.9], [7.93, 1.37, 12.9], [2.08, 3.5, 12.97], [0.86, 7.94, 13.05], [0.86, 0.82, 13.06], [4.45, 3.42, 13.13], [3.95, 8.74, 14.47], [7.54, 4.51, 14.55], [-2.35, 6.8, 14.57], [3.83, 1.87, 14.7], [4.64, 6.56, 14.79], [1.55, 2.19, 14.79], [-0.74, 2.5, 14.88], [2.35, 6.32, 15.02], [1.74, 8.61, 15.03], [5.33, 4.38, 15.11], [7.93, 0.96, 16.45], [2.24, 3.55, 16.52], [-0.86, 5.19, 16.53], [1.01, 0.88, 16.61], [-1.74, 7.38, 16.68], [4.45, 3.01, 16.68], [0.49, 7.81, 16.76], [5.18, 7.49, 16.84], [5.7, 1.11, 16.85], [1.35, 5.61, 16.92], [5.45, 4.3, 18.26], [1.35, 2.32, 18.34], [8.27, 2.14, 18.35], [2.6, 6.7, 18.48], [4.64, 0.0, 18.58], [-1.55, 4.38, 18.58], [3.58, 2.05, 18.67], [-2.08, 6.61, 18.8], [4.83, 6.43, 18.82], [0.74, 4.45, 18.9], [4.82, 3.14, 20.21], [0.46, 7.67, 20.31], [1.02, 1.27, 20.31], [5.68, 0.95, 20.42], [7.9, 1.34, 20.38], [1.73, 5.75, 20.4], [5.18, 7.88, 20.52], [7.08, 3.55, 20.56], [3.94, 5.21, 20.57], [-1.78, 7.81, 20.63], [0.82, 4.35, 22.05], [4.35, 0.13, 22.07], [3.72, 2.31, 22.07], [6.88, 6.25, 22.26], [1.51, 2.15, 22.32], [4.56, 6.52, 22.27], [2.33, 6.98, 22.38], [8.61, 1.77, 22.49], [-1.42, 4.21, 22.48], [-0.95, 8.69, 22.64], [1.76, 5.36, 23.86], [5.26, 7.82, 24.45], [5.18, 0.82, 24.41], [3.83, 4.99, 23.49], [4.42, 3.08, 24.11], [-1.82, 7.35, 24.11], [6.44, 3.01, 23.45], [2.1, 3.17, 24.52], [-0.59, 5.5, 24.55], [7.41, 1.22, 24.17], [7.99, 1.68, 47.71], [5.71, 8.23, 47.69], [5.67, 1.68, 47.67], [-1.22, 8.26, 47.67], [4.91, 0.6, 45.74], [-0.5, 2.75, 45.74], [2.59, 0.57, 45.71], [4.95, 7.15, 45.71], [-1.28, 8.27, 43.78], [5.69, 1.67, 43.77], [5.68, 8.23, 43.76], [8.04, 1.67, 43.75], [4.9, 7.19, 41.82], [2.59, 0.58, 41.8], [-0.51, 2.75, 41.81], [4.94, 0.57, 41.8], [8.0, 1.71, 39.85], [5.69, 8.24, 39.84], [5.69, 1.65, 39.85], [-1.24, 8.22, 39.83], [4.92, 0.61, 37.89], [-0.49, 2.76, 37.87], [2.6, 0.55, 37.88], [4.96, 7.12, 37.86], [-1.26, 8.26, 35.92], [5.7, 1.66, 35.9], [5.7, 8.2, 35.91], [8.06, 1.65, 35.9], [4.93, 7.16, 33.96], [2.62, 0.56, 33.94], [-0.48, 2.73, 33.95], [4.97, 0.55, 33.93], [8.03, 1.69, 31.99], [5.72, 8.22, 31.97], [5.72, 1.63, 31.98], [-1.21, 8.2, 31.97], [4.94, 0.61, 29.99], [-0.47, 2.74, 30.03], [2.63, 0.55, 30.05], [4.99, 7.12, 29.97], [-1.25, 8.25, 28.13], [5.66, 1.64, 27.94], [5.71, 8.21, 28.01], [8.02, 1.64, 28.09], [4.88, 7.12, 26.04], [5.75, 4.91, 26.01], [-0.52, 2.68, 26.18], [4.79, 0.33, 26.01], [-0.77, 2.43, 48.88], [5.18, 7.44, 48.9], [5.13, 0.97, 48.87], [2.39, 0.24, 48.85], [1.8, 6.05, 47.71], [2.61, 3.85, 47.69], [-0.51, 6.05, 47.67], [4.96, 3.88, 47.67], [-1.28, 4.98, 45.74], [2.59, 7.12, 45.74], [5.68, 4.95, 45.71], [1.86, 2.78, 45.71], [4.9, 3.89, 43.78], [-0.5, 6.04, 43.77], [2.59, 3.85, 43.76], [1.86, 6.05, 43.75], [1.81, 2.81, 41.82], [5.68, 4.96, 41.8], [2.59, 7.12, 41.81], [-1.24, 4.94, 41.8], [1.82, 6.09, 39.85], [2.6, 3.86, 39.84], [-0.5, 6.02, 39.85], [4.95, 3.84, 39.83], [-1.27, 4.99, 37.89], [2.6, 7.14, 37.87], [5.69, 4.92, 37.88], [1.87, 2.75, 37.86], [4.92, 3.89, 35.92], [-0.48, 6.04, 35.9], [2.61, 3.83, 35.91], [1.87, 6.02, 35.9], [1.84, 2.79, 33.96], [5.71, 4.94, 33.94], [2.61, 7.1, 33.95], [-1.21, 4.92, 33.93], [1.85, 6.07, 31.99], [2.63, 3.84, 31.97], [-0.47, 6.0, 31.98], [4.98, 3.82, 31.97], [-1.24, 4.97, 30.02], [2.64, 7.14, 30.05], [5.72, 4.91, 30.04], [1.9, 2.75, 29.96], [5.0, 3.93, 28.04], [-0.44, 6.04, 28.05], [2.67, 3.82, 28.0], [1.92, 6.01, 28.11], [1.76, 2.64, 26.11], [2.45, 0.4, 26.07], [2.57, 6.97, 26.15], [-1.16, 4.89, 26.08], [2.33, 6.8, 48.88], [2.09, 3.06, 48.9], [-1.06, 5.35, 48.87], [5.49, 4.62, 48.85]], "relaxed_positions_A": [[0.88, 4.3, 7.1], [4.34, 0.21, 7.3], [3.85, 2.33, 7.17], [6.72, 5.98, 7.33], [1.56, 2.26, 7.48], [4.66, 6.6, 7.49], [2.48, 7.08, 7.38], [-0.64, 2.02, 7.67], [-1.24, 4.23, 7.64], [2.29, 0.02, 7.7], [1.75, 5.41, 8.79], [5.31, 7.93, 9.01], [5.32, 0.85, 9.08], [4.09, 5.29, 9.07], [4.47, 3.04, 9.18], [-1.75, 7.35, 9.08], [6.68, 3.42, 9.31], [2.13, 3.16, 9.38], [-0.47, 5.47, 9.32], [7.56, 1.28, 9.41], [-0.74, 8.64, 10.72], [4.43, 6.73, 10.84], [2.1, 6.54, 10.8], [-0.47, 2.34, 10.98], [-1.54, 4.38, 11.06], [4.63, 0.0, 11.07], [6.66, 6.42, 11.12], [4.1, 2.22, 11.29], [1.75, 2.04, 11.28], [6.93, 0.08, 11.38], [-1.35, 7.52, 12.66], [6.68, 3.27, 12.73], [4.1, 5.64, 12.74], [-0.49, 5.32, 12.82], [1.74, 5.74, 12.9], [7.93, 1.37, 12.9], [2.08, 3.5, 12.97], [0.86, 7.94, 13.05], [0.86, 0.82, 13.06], [4.45, 3.42, 13.13], [3.95, 8.74, 14.47], [7.54, 4.51, 14.55], [-2.35, 6.8, 14.57], [3.83, 1.87, 14.7], [4.64, 6.56, 14.79], [1.55, 2.19, 14.79], [-0.74, 2.5, 14.88], [2.35, 6.32, 15.02], [1.74, 8.61, 15.03], [5.33, 4.38, 15.11], [7.93, 0.96, 16.45], [2.24, 3.55, 16.52], [-0.86, 5.19, 16.53], [1.01, 0.88, 16.61], [-1.74, 7.38, 16.68], [4.45, 3.01, 16.68], [0.49, 7.81, 16.76], [5.18, 7.49, 16.84], [5.7, 1.11, 16.85], [1.35, 5.61, 16.92], [5.45, 4.3, 18.26], [1.35, 2.32, 18.34], [8.27, 2.14, 18.35], [2.6, 6.7, 18.48], [4.64, 0.0, 18.58], [-1.55, 4.38, 18.58], [3.58, 2.05, 18.67], [-2.08, 6.61, 18.8], [4.83, 6.43, 18.82], [0.74, 4.45, 18.9], [4.83, 3.14, 20.31], [0.48, 7.67, 20.34], [1.02, 1.27, 20.34], [5.68, 0.94, 20.43], [7.91, 1.35, 20.45], [1.72, 5.74, 20.47], [5.18, 7.87, 20.52], [7.09, 3.57, 20.6], [3.93, 5.22, 20.6], [-1.77, 7.8, 20.7], [0.78, 4.35, 22.09], [4.38, 0.15, 22.15], [3.71, 2.33, 22.11], [6.88, 6.26, 22.32], [1.5, 2.16, 22.41], [4.56, 6.53, 22.36], [2.32, 6.95, 22.43], [8.59, 1.71, 22.59], [-1.47, 4.19, 22.6], [-0.93, 8.67, 22.71], [1.73, 5.37, 23.95], [5.25, 7.76, 24.52], [5.11, 0.77, 24.48], [3.8, 4.94, 23.51], [4.39, 3.05, 24.3], [-1.81, 7.36, 24.24], [6.33, 2.87, 23.37], [2.03, 3.17, 24.58], [-0.61, 5.48, 24.64], [7.37, 1.14, 24.28], [7.97, 1.68, 47.77], [5.69, 8.23, 47.76], [5.66, 1.69, 47.74], [-1.24, 8.26, 47.74], [4.89, 0.61, 45.81], [-0.52, 2.76, 45.81], [2.58, 0.58, 45.78], [4.94, 7.16, 45.78], [-1.3, 8.27, 43.85], [5.68, 1.67, 43.84], [5.67, 8.23, 43.83], [8.03, 1.68, 43.82], [4.89, 7.19, 41.89], [2.58, 0.59, 41.87], [-0.52, 2.75, 41.88], [4.93, 0.57, 41.86], [7.99, 1.72, 39.92], [5.68, 8.24, 39.9], [5.67, 1.65, 39.91], [-1.25, 8.23, 39.9], [4.9, 0.62, 37.96], [-0.5, 2.77, 37.94], [2.59, 0.56, 37.95], [4.95, 7.13, 37.93], [-1.28, 8.27, 35.99], [5.69, 1.67, 35.97], [5.69, 8.21, 35.98], [8.05, 1.65, 35.97], [4.92, 7.17, 34.02], [2.6, 0.57, 34.01], [-0.49, 2.73, 34.02], [4.96, 0.55, 34.0], [8.02, 1.7, 32.06], [5.71, 8.22, 32.04], [5.7, 1.63, 32.05], [-1.22, 8.21, 32.04], [4.93, 0.62, 30.05], [-0.48, 2.75, 30.1], [2.61, 0.56, 30.13], [4.97, 7.12, 30.05], [-1.28, 8.25, 28.23], [5.64, 1.64, 27.97], [5.69, 8.21, 28.07], [7.99, 1.63, 28.18], [4.85, 7.11, 26.13], [5.75, 4.93, 26.09], [-0.57, 2.68, 26.26], [4.76, 0.3, 26.1], [-0.78, 2.43, 48.95], [5.17, 7.44, 48.97], [5.12, 0.98, 48.94], [2.38, 0.25, 48.92], [1.79, 6.06, 47.77], [2.6, 3.86, 47.76], [-0.53, 6.06, 47.74], [4.95, 3.89, 47.74], [-1.29, 4.98, 45.81], [2.58, 7.13, 45.81], [5.67, 4.95, 45.78], [1.85, 2.78, 45.78], [4.89, 3.9, 43.85], [-0.51, 6.05, 43.84], [2.57, 3.86, 43.83], [1.84, 6.06, 43.82], [1.8, 2.82, 41.89], [5.67, 4.97, 41.87], [2.57, 7.13, 41.88], [-1.26, 4.95, 41.86], [1.8, 6.09, 39.92], [2.58, 3.87, 39.9], [-0.51, 6.03, 39.91], [4.94, 3.85, 39.9], [-1.28, 4.99, 37.96], [2.59, 7.14, 37.94], [5.68, 4.93, 37.95], [1.85, 2.75, 37.93], [4.91, 3.89, 35.99], [-0.5, 6.04, 35.97], [2.59, 3.83, 35.98], [1.86, 6.03, 35.97], [1.82, 2.8, 34.02], [5.7, 4.94, 34.01], [2.6, 7.11, 34.02], [-1.23, 4.93, 34.0], [1.83, 6.07, 32.06], [2.61, 3.85, 32.04], [-0.49, 6.01, 32.05], [4.97, 3.83, 32.04], [-1.26, 4.97, 30.09], [2.63, 7.15, 30.13], [5.7, 4.92, 30.1], [1.88, 2.75, 30.03], [4.98, 3.92, 28.11], [-0.45, 6.05, 28.13], [2.64, 3.83, 28.05], [1.9, 6.01, 28.22], [1.71, 2.66, 26.18], [2.43, 0.44, 26.17], [2.55, 6.96, 26.24], [-1.17, 4.9, 26.19], [2.31, 6.81, 48.95], [2.07, 3.07, 48.97], [-1.07, 5.35, 48.94], [5.47, 4.63, 48.92]], "largest_force_eV_per_A": 0.065}, "notes_on_the_results": {"warnings": ["Alone, the slab of Si₃Ge has states deep in its gap, as a face that isn't fully reconstructed does. Its bare levels, the dipole and the work may therefore be far from a real surface's, and so may the line-up where the crystals hardly bond."]}, "run_times": ["structure search with the learned potential PET-MAD and D3 (204 atoms): 522 s on 16 vCPUs (AMD EPYC).", "r²SCAN+rVV10 potentials and edges of a bulk crystal in our DFT code (40 atoms): 15 s on 16 vCPUs (AMD EPYC).", "HSE06 band edges of a bulk crystal in our DFT code (40 atoms): 206 s on 60 vCPUs (AMD EPYC).", "r²SCAN+rVV10 potentials and edges of a bulk crystal in our DFT code (4 atoms): 4 s on 16 vCPUs (AMD EPYC).", "HSE06 band edges of a bulk crystal in our DFT code (4 atoms): 7 s on 16 vCPUs (AMD EPYC).", "r²SCAN+rVV10 relaxation of a slab in our DFT code, 6 runs (100 to 204 atoms): 412 to 4,361 s each on 16 vCPUs (Intel Xeon).", "r²SCAN+rVV10 single point of a slab in our DFT code, 2 runs (204 atoms): 1,257 to 1,576 s each on 60 vCPUs (Intel Xeon).", "r²SCAN+rVV10 single point of a slab in our DFT code, 2 runs (100 atoms): 333 to 539 s each on 16 vCPUs (AMD EPYC, Intel Xeon).", "r²SCAN+rVV10 relaxation of a slab in our DFT code (104 atoms): 144 s on 16 vCPUs (Intel Xeon).", "r²SCAN+rVV10 single point of a slab in our DFT code (104 atoms): 335 s on 16 vCPUs (Intel Xeon)."]}